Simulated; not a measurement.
{"series": "Wet etching by HO₂⁻, as an oxidant, with 3 further water molecules: Si–GeH₃, with F or GeH₃ on the centre", "what_changes": "the number of GeH₃ groups on the centre", "about": "These values are gathered from the members' own records, and the series may have further members that aren't given here. A pair of members is compared in the methods that have both. The methods disagree on it if two put it in opposite orders, each by more than any stated margin, and it's otherwise too close to tell if one is within that margin. Signs are counted likewise. A percentage is null where the mean size is within the margin. Agreement between methods doesn't show that they're right.", "quantities": [{"quantity": "the free-energy barrier at 25 °C, in kJ/mol, as the largest rise from the separate reactants, their complex or an intermediate", "methods_and_checks": ["Each cluster is a free molecule, whose name gives the bond that breaks after a dash, or as atoms 1 and 2 of its SMILES, and one step's rate isn't a film's etch rate. The functionals' values are def2-TZVPD single points by PySCF 2.15.1, in SMD water unless another continuum is named, on B3LYP-D4's structures, which a learned potential proposed, and with B3LYP-D4's vibrations. Any CCSD(T) is Psi4 1.11's DLPNO, with MP2's correction to the basis limit and ωB97M-V's solvation. The separate reactants are the cluster alone, and the etchant with its waters, each at 1 mol/L but for water, which is pure. Every method's barrier is along the path whose top is the lowest found by ωB97M-V, though it may start from a minimum beside that path, and every method's highest free energy is on that same path, which needn't be the lowest by the other methods. These calculations missed their check against measurements. ωB97M-V's barriers are 13 kJ/mol (17%) off on average for molecules in water, and order 49 of 53 clearly different pairs rightly, but its differences are about as far off as the measured ones are large. Against films' etch rates it's 27 kJ/mol (30%) off for Si, Ge and their compounds, and 44 (54%) too low for metals' oxides. It orders only 24 of 35 clear pairs of films rightly, and wrongly makes nitride faster than silica in dilute HF, and Ge slower than Si in H₂O₂.", "In our oxidations by peroxides, ωB97M-V is on average 14 kJ/mol (about 12% of the barrier) above CCSD(T) at 100 highest saddles whose O–O is over 1.7 Å, by up to 49, but on average level with it at 292 shorter ones. So a barrier with a long O–O is probably too high, and its choice between two mechanisms with unlike O–O lengths is unreliable.", "The products' complex is the lowest oxidised form that was found, which may lie further steps beyond the last saddle."], "members": [{"member": "SiF₃–GeH₃", "note": "Oxidation in several steps. Its record lists a doubt.", "ωB97M-V": 43.4, "PBE0-D3(BJ)": 37.0, "r²SCAN-D4": 30.7, "LC-ωPBE-D3(BJ)": 62.6, "ωB97M-V in C-PCM": 42.8}, {"member": "Si(GeH₃)F₂–GeH₃", "note": "Oxidation in several steps. Its record lists a doubt.", "ωB97M-V": 36.5, "PBE0-D3(BJ)": 40.6, "r²SCAN-D4": 34.9, "LC-ωPBE-D3(BJ)": 43.5, "ωB97M-V in C-PCM": 40.3}, {"member": "Si(GeH₃)₂F–GeH₃", "note": "Oxidation in several steps. Its record lists a doubt.", "ωB97M-V": 38.6, "PBE0-D3(BJ)": 39.5, "r²SCAN-D4": 37.2, "LC-ωPBE-D3(BJ)": 46.5, "ωB97M-V in C-PCM": 43.3}, {"member": "Si(GeH₃)₃–GeH₃", "note": "Oxidation in several steps.", "ωB97M-V": 84.4, "PBE0-D3(BJ)": 77.4, "r²SCAN-D4": 53.7, "LC-ωPBE-D3(BJ)": 118.5, "ωB97M-V in C-PCM": 78.2}], "agreement": {"margin": 4.0, "all methods": {"on_each_member's_sign": {"agree": 4, "disagree": 0}, "on_each_pair's_order": {"agree": 3, "disagree": 2, "too_close_to_tell": 1}}, "PBE0-D3(BJ) against ωB97M-V": {"on_each_member's_sign": {"agree": 4, "disagree": 0}, "on_each_pair's_order": {"agree": 3, "disagree": 0, "too_close_to_tell": 3}, "mean_difference": -2.1, "mean_absolute_difference_as_percent_of_the_mean_size": 9.1, "mean_absolute_difference_in_changes_between_members_as_percent_of_their_mean_size": 27.3}, "r²SCAN-D4 against ωB97M-V": {"on_each_member's_sign": {"agree": 4, "disagree": 0}, "on_each_pair's_order": {"agree": 3, "disagree": 2, "too_close_to_tell": 1}, "mean_difference": -11.6, "mean_absolute_difference_as_percent_of_the_mean_size": 22.9, "mean_absolute_difference_in_changes_between_members_as_percent_of_their_mean_size": 66.7}, "LC-ωPBE-D3(BJ) against ωB97M-V": {"on_each_member's_sign": {"agree": 4, "disagree": 0}, "on_each_pair's_order": {"agree": 5, "disagree": 0, "too_close_to_tell": 1}, "mean_difference": 17.0, "mean_absolute_difference_as_percent_of_the_mean_size": 33.6, "mean_absolute_difference_in_changes_between_members_as_percent_of_their_mean_size": 62.4}, "ωB97M-V in C-PCM against ωB97M-V": {"on_each_member's_sign": {"agree": 4, "disagree": 0}, "on_each_pair's_order": {"agree": 3, "disagree": 0, "too_close_to_tell": 3}, "mean_difference": 0.425, "mean_absolute_difference_as_percent_of_the_mean_size": 7.5, "mean_absolute_difference_in_changes_between_members_as_percent_of_their_mean_size": 25.0}}}, {"quantity": "the path's highest free energy above the separate reactants at 25 °C, in kJ/mol", "methods_and_checks": ["Each cluster is a free molecule, whose name gives the bond that breaks after a dash, or as atoms 1 and 2 of its SMILES, and one step's rate isn't a film's etch rate. The functionals' values are def2-TZVPD single points by PySCF 2.15.1, in SMD water unless another continuum is named, on B3LYP-D4's structures, which a learned potential proposed, and with B3LYP-D4's vibrations. Any CCSD(T) is Psi4 1.11's DLPNO, with MP2's correction to the basis limit and ωB97M-V's solvation. The separate reactants are the cluster alone, and the etchant with its waters, each at 1 mol/L but for water, which is pure. Every method's barrier is along the path whose top is the lowest found by ωB97M-V, though it may start from a minimum beside that path, and every method's highest free energy is on that same path, which needn't be the lowest by the other methods. These calculations missed their check against measurements. ωB97M-V's barriers are 13 kJ/mol (17%) off on average for molecules in water, and order 49 of 53 clearly different pairs rightly, but its differences are about as far off as the measured ones are large. Against films' etch rates it's 27 kJ/mol (30%) off for Si, Ge and their compounds, and 44 (54%) too low for metals' oxides. It orders only 24 of 35 clear pairs of films rightly, and wrongly makes nitride faster than silica in dilute HF, and Ge slower than Si in H₂O₂.", "In our oxidations by peroxides, ωB97M-V is on average 14 kJ/mol (about 12% of the barrier) above CCSD(T) at 100 highest saddles whose O–O is over 1.7 Å, by up to 49, but on average level with it at 292 shorter ones. So a barrier with a long O–O is probably too high, and its choice between two mechanisms with unlike O–O lengths is unreliable.", "The products' complex is the lowest oxidised form that was found, which may lie further steps beyond the last saddle."], "members": [{"member": "SiF₃–GeH₃", "ωB97M-V": 32.3, "PBE0-D3(BJ)": 37.0, "r²SCAN-D4": 30.7, "LC-ωPBE-D3(BJ)": 37.9, "ωB97M-V in C-PCM": 37.8}, {"member": "Si(GeH₃)F₂–GeH₃", "ωB97M-V": 36.5, "PBE0-D3(BJ)": 40.6, "r²SCAN-D4": 34.9, "LC-ωPBE-D3(BJ)": 42.6, "ωB97M-V in C-PCM": 40.3}, {"member": "Si(GeH₃)₂F–GeH₃", "ωB97M-V": 38.6, "PBE0-D3(BJ)": 39.5, "r²SCAN-D4": 37.2, "LC-ωPBE-D3(BJ)": 42.2, "ωB97M-V in C-PCM": 43.3}, {"member": "Si(GeH₃)₃–GeH₃", "ωB97M-V": 84.4, "PBE0-D3(BJ)": 77.4, "r²SCAN-D4": 53.7, "LC-ωPBE-D3(BJ)": 118.5, "ωB97M-V in C-PCM": 78.2}], "agreement": {"margin": 4.0, "all methods": {"on_each_member's_sign": {"agree": 4, "disagree": 0}, "on_each_pair's_order": {"agree": 3, "disagree": 0, "too_close_to_tell": 3}}, "PBE0-D3(BJ) against ωB97M-V": {"on_each_member's_sign": {"agree": 4, "disagree": 0}, "on_each_pair's_order": {"agree": 3, "disagree": 0, "too_close_to_tell": 3}, "mean_difference": 0.675, "mean_absolute_difference_as_percent_of_the_mean_size": 8.7, "mean_absolute_difference_in_changes_between_members_as_percent_of_their_mean_size": 24.2}, "r²SCAN-D4 against ωB97M-V": {"on_each_member's_sign": {"agree": 4, "disagree": 0}, "on_each_pair's_order": {"agree": 5, "disagree": 0, "too_close_to_tell": 1}, "mean_difference": -8.82, "mean_absolute_difference_as_percent_of_the_mean_size": 18.4, "mean_absolute_difference_in_changes_between_members_as_percent_of_their_mean_size": 55.5}, "LC-ωPBE-D3(BJ) against ωB97M-V": {"on_each_member's_sign": {"agree": 4, "disagree": 0}, "on_each_pair's_order": {"agree": 5, "disagree": 0, "too_close_to_tell": 1}, "mean_difference": 12.3, "mean_absolute_difference_as_percent_of_the_mean_size": 25.8, "mean_absolute_difference_in_changes_between_members_as_percent_of_their_mean_size": 58.1}, "ωB97M-V in C-PCM against ωB97M-V": {"on_each_member's_sign": {"agree": 4, "disagree": 0}, "on_each_pair's_order": {"agree": 4, "disagree": 0, "too_close_to_tell": 2}, "mean_difference": 1.95, "mean_absolute_difference_as_percent_of_the_mean_size": 10.5, "mean_absolute_difference_in_changes_between_members_as_percent_of_their_mean_size": 22.7}}}]}